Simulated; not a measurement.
{"reaction": "NbCl5 + BH3 → NbHCl4 + BH2Cl", "what": "Exchange of ligands in the gas: Cl on Nb changes places with H on the B of BH3.", "about": "One reaction of two uncharged molecules in the gas. The first is a precursor for atomic layer or chemical vapour deposition, a fragment of one or the product of its earlier exchanges, and the other a co-reactant, etchant, by-product or radical that it may meet. Such reactions run where doses overlap, and are only analogues of those on a surface. The reaction was listed by rule, so the same pair may react faster in another way, and its molecules may never have been made. Each is taken as a monomer, though some, such as BH3 and many of Al's, dimerise. Formulas show which atoms are joined, and no multiple bonds.", "method": {"program": "PySCF 2.15.1, in Gaussian basis sets with density fitting. Elements beyond Kr have scalar-relativistic core potentials, and lighter ones no relativity.", "search": "The learned potential OrbMol-v2 searched each molecule's shapes, conformers and spins. It sought the path from random guesses with the bonds half made, and by drawing the free molecules together, and followed each saddle down on both sides. Isomers of one complex are taken to interconvert freely.", "structures": "The lowest few forms of each molecule and the lowest path's saddles were relaxed in ωB97X-D3(BJ), in def2-TZVP with def2-SVP on C and H. So were that path's intermediates, and the reactants' complex and the deepest one where the potential binds them by over 34 kJ/mol, in one whole spin. That functional also gave the harmonic vibrations (by finite differences), the dipoles, the Mayer bond orders and the Hirshfeld charges, whose free atoms are spherical, spin-restricted Hartree–Fock ones.", "energies": "Single points on those structures in def2-TZVPD, with no counterpoise correction. ωB97M-V is the main method, and each molecule has the spin that is lowest in it. Open shells are unrestricted, and so is a singlet saddle, pair's complex or molecule with a partly filled d shell, where ωB97X-D3(BJ) finds that lower. Those states were tested for stability only in that functional, from which the others start. The d⁰ molecules of Cr, Ru and Os were tested too, unless a doubt says otherwise, but are taken as open shells only where all four functionals prefer that by 8 kJ/mol or more, since exact exchange favours it. Other singlet molecules are restricted and untested. r²SCAN has no exact exchange, and usually puts barriers too low. Spin–orbit coupling is left out, but for the levels of free O, OH and halogen atoms, which are from separate first-order PBE0 runs in our DFT code.", "CCSD(T)": "On restricted Hartree–Fock orbitals with a frozen core, in def2-TZVPP, plus MP2's change on going to def2-QZVPP. It isn't extrapolated to a complete basis. Transition metals' outer s and p shells, and the d shells of Ga to Br and In to I, are correlated in these valence bases with no counterpoise correction, which overbinds their saddles and complexes (by up to 26 kJ/mol, or 39%, in a few tests in MP2).", "thermal_terms": "Ideal gases at 1 bar, of rigid rotors with unscaled harmonic vibrations, each in one conformer. The entropy of modes under about 100 cm⁻¹ is damped by Grimme's formula. All the methods share these terms.", "rates": "Transition-state theory from the free reactants over each saddle, with Eckart's tunnelling. That is in series with their meeting, as hard spheres 5 Å across, and with the products' parting, by detailed balance with such a meeting (or for a single product, with its falling apart at kT/h). They're forward rates, in the limit of high pressure, with any complex in a steady state. An error of 10 kJ/mol changes one eightfold at 300 °C. The shared entropies' error can be tenfold too, and isn't in the spread."}, "known_errors": ["Against measurements on small molecules, ωB97M-V missed three of our five marks. Its reaction enthalpies are off by 7 kJ/mol on average (8%) in 27 cases with no transition metal, which passed, and by 20 (24%) in 14 with one, which missed. Its 16 rates of abstraction are off threefold on average, which passed. Its 12 other rates are off twentyfold, and their changes between like cases by 106%, which missed. The worst are its only two of transition metals: Ti(NMe2)4 with NH3 is ten million times too slow, for no known reason, and Fe(CO)4 with H2, which changes spin, 20,000 times too fast. Its 20 activation energies are off by 7 kJ/mol (42%), which missed. In that order CCSD(T), which lacks that Ti case, is off by 6%, 16%, elevenfold, eightfold and 21%. Four more cases have no calculated rate. Nearly all the rates are of silanes and germanes, and none is of Mo, W, Ru, Rh or Ir, nor of an exchange between centres, a silylation, an addition to an oxo or a transfer of O.", "In 47 random cases with a rate, most of them small, a separate search from other random starts gave one over ten times higher in 1 (2%), by 300,000 times, and over ten times lower in 2.", "DFT refines only the potential's lowest saddle for a stage, unless that fails. "], "molecules": {"NbCl5": {"spin": "singlet", "reacting_bonds": ["Nb–Cl 2.30 Å, order 1.13"], "charges_e": ["Nb +0.74"], "dipole_D": 0.02, "symmetry_number": 6}, "BH3": {"spin": "singlet", "reacting_bonds": ["B–H 1.20 Å, order 0.98"], "charges_e": ["B +0.18"], "dipole_D": 0.0, "symmetry_number": 6}, "NbHCl4": {"spin": "singlet", "reacting_bonds": ["Nb–H 1.70 Å, order 0.95"], "charges_e": ["Nb +0.70"], "dipole_D": 0.23, "symmetry_number": 2}, "BH2Cl": {"spin": "singlet", "reacting_bonds": ["B–Cl 1.74 Å, order 1.32"], "charges_e": ["B +0.17"], "dipole_D": 0.64, "symmetry_number": 2}}, "reaction_enthalpy_at_298_K_kJ_mol": {"ωB97M-V": -5.2, "PW6B95-D3(BJ)": 3.5, "PBE0-D3(BJ)": 0.2, "r²SCAN-D4": 10.6, "CCSD(T)": 3.3, "range": "15.8 kJ/mol, of values near zero", "signs": "differ"}, "of_which_zero_point_kJ_mol": 3.7, "reaction_entropy_at_298_K_J_mol_K": 28.2, "ωB97M-V_reaction_free_energy_at_1_bar_kJ_mol": {"100 °C": -16.0, "200 °C": -18.9, "300 °C": -21.9, "400 °C": -24.8}, "paths": [{"whole_spin": "singlet", "tries": 64, "path": "The lowest found. A lower one may exist.", "stages": [{"no_barrier": "On the potential the free reactants can fall together into an intermediate with both the old and the new bonds with no barrier. ωB97X-D3(BJ) single points at 22 places on that approach, from +1 to -87 kJ/mol over those molecules in their lowest spins, show none over 4 kJ/mol, though one between two of them wouldn't show, and that functional and basis tend to bind more than ωB97M-V does."}, {"no_barrier": "On the potential the free products can fall together into an intermediate with both the old and the new bonds with no barrier. ωB97X-D3(BJ) single points at 18 places on that approach, from +1 to -97 kJ/mol over those molecules in their lowest spins, show none over 4 kJ/mol, though one between two of them wouldn't show, and that functional and basis tend to bind more than ωB97M-V does."}], "lowest_complexes_found": [{"what": "an intermediate with both the old and the new bonds", "enthalpy_over_the_free_reactants_at_298_K_kJ_mol": {"ωB97M-V": -72.6, "PW6B95-D3(BJ)": -81.0, "PBE0-D3(BJ)": -84.8, "r²SCAN-D4": -78.4, "range": "12.2 kJ/mol, 15% of their mean size", "signs": "agree"}, "entropy_at_298_K_J_mol_K": -142.4, "parting": ["Nb–Cl 2.48 Å, order 0.62", "B–H 1.29 Å, order 0.55"], "forming": ["Nb–H 1.94 Å, order 0.39", "B–Cl 1.93 Å, order 0.73"], "other_bonds_between_the_two": ["Nb–B 2.71 Å, order 0.22"], "charge_on_the_first_reactants_atoms_e": 0.21}]}], "rates": {"no_saddle": "The methods enter only by the reaction's free energy, so their agreement says nothing of the rate's error.", "°C": [100, 200, 300, 400], "log10_rate_constant_cm3_per_molecule_and_s": {"ωB97M-V": [-9.2, -9.2, -9.1, -9.1], "PW6B95-D3(BJ)": [-9.3, -9.2, -9.2, -9.1], "PBE0-D3(BJ)": [-9.2, -9.2, -9.1, -9.1], "r²SCAN-D4": [-9.6, -9.4, -9.3, -9.2], "CCSD(T)": [-9.3, -9.2, -9.2, -9.1], "range": [0.4, 0.2, 0.2, 0.1]}, "ωB97M-V_log10_chance_per_collision": [0.0, 0.0, 0.0, 0.0], "ωB97M-V_limited_at_300_°C_by": "the reactants' meeting, so this is only a ceiling, and the need to line up can make the real rate far lower"}, "run_times": ["search over shapes, conformers and spins, with the learned potential OrbMol-v2, 4 runs (4 to 6 atoms): 12 to 20 s each on 4 vCPUs (AMD EPYC).", "ωB97X-D3(BJ) relaxations and vibrations, and single points in four functionals, in PySCF, 2 runs (6 atoms): 277 to 462 s each on 8 vCPUs (AMD EPYC).", "ωB97X-D3(BJ) relaxations and vibrations, and single points in four functionals, in PySCF, 2 runs (4 atoms): 14 to 18 s each on 4 vCPUs (AMD EPYC).", "search for a reaction's path, with the learned potential OrbMol-v2 (10 atoms): 174 s on 16 vCPUs (AMD EPYC).", "ωB97X-D3(BJ) single points along a path, in PySCF, 2 runs (10 atoms): 300 to 396 s each on 8 vCPUs (AMD EPYC).", "ωB97X-D3(BJ) relaxation of a complex, its vibrations, and single points in four functionals, in PySCF (10 atoms): 866 s on 8 vCPUs (AMD EPYC).", "CCSD(T) in a triple-zeta basis, and MP2 in that and a quadruple-zeta one, in PySCF (6 atoms): 583 s on 16 vCPUs (AMD EPYC).", "CCSD(T) in a triple-zeta basis, and MP2 in that and a quadruple-zeta one, in PySCF, 2 runs (4 atoms): 5 to 42 s each on 4 vCPUs (AMD EPYC).", "CCSD(T) in a triple-zeta basis, and MP2 in that and a quadruple-zeta one, in PySCF (6 atoms): 419 s on 8 vCPUs (Intel Xeon)."]}